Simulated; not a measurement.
{"series": "Adsorption of trimethylsilyl compounds, Me3SiX, on bare α-MoO₃(010)", "what_changes": "the group X", "about": "These values are gathered from the members' own records, and the series may have further members that aren't given here. A pair of members is compared in the methods that have both. The methods disagree on it if two put it in opposite orders, each by more than any stated margin, and it's otherwise too close to tell if one is within that margin. Signs are counted likewise. A percentage is null where the mean size is within the margin. Agreement between methods doesn't show that they're right.", "quantities": [{"quantity": "adsorption energy, in eV", "methods_and_checks": ["Plane-wave PAW DFT, with one adsorbate in a periodic slab's cell. A learned potential proposed the poses, r²SCAN+rVV10 relaxed the best, and the other functionals took its lowest structure, which they relaxed again on metals and left as it was elsewhere, so another form may be lower in them. Each value is for the lowest structure found in which the adsorbate stays whole, counted from the clean slab and the free adsorbate, and is negative for binding. A member that reacted in every start, or in effect in its lowest structure, is missing. Reactions weren't searched for and no barrier was calculated, so a member with no remark on a lower product may be only metastable too. Members can also differ in their cell, as each one's coverage shows, and unlike surfaces in their slab's thickness and in how fully they're ended."], "members": [{"member": "SiMe3Cl", "note": "0.8 per nm²; no bond to the surface; the search also met a lower product of a reaction, at -0.61 eV in r²SCAN+rVV10; its class is unchecked against measurements", "r²SCAN+rVV10": -0.35, "rev-vdW-DF2": -0.28, "RPBE-D3": -0.32, "HSE06-D3": -0.4, "ωB97M-V": -0.37}, {"member": "SiMe3(OMe)", "note": "0.8 per nm²; no bond to the surface; the search also met a lower product of a reaction, at -0.92 eV in r²SCAN+rVV10; that product may have a partly filled band, so its energy may depend more than usual on the coverage; its class is unchecked against measurements; its own record has a doubt", "r²SCAN+rVV10": -0.36, "rev-vdW-DF2": -0.29, "RPBE-D3": -0.34, "HSE06-D3": -0.41, "ωB97M-V": -0.37}, {"member": "SiMe3(OEt)", "note": "0.8 per nm²; no bond to the surface; the search also met a lower product of a reaction, at -0.96 eV in r²SCAN+rVV10; its class is unchecked against measurements; its own record has a doubt", "r²SCAN+rVV10": -0.4, "rev-vdW-DF2": -0.31, "RPBE-D3": -0.37, "HSE06-D3": -0.46}, {"member": "SiMe3(NMe2)", "note": "0.8 per nm²; no bond to the surface; the search also met a lower product of a reaction, at -1.07 eV in r²SCAN+rVV10; its class is unchecked against measurements; its own record has a doubt", "r²SCAN+rVV10": -0.74, "rev-vdW-DF2": -0.74, "RPBE-D3": -0.7, "HSE06-D3": -0.46}, {"member": "SiMe3(NEt2)", "note": "0.8 per nm²; no bond to the surface; on a denser k-mesh than usual; this state may have a partly filled band, so its energy may depend more than usual on the coverage; the search also met a lower product of a reaction, at -2.35 eV in r²SCAN+rVV10; that product may have a partly filled band, so its energy may depend more than usual on the coverage; its class is unchecked against measurements; its own record has a doubt", "r²SCAN+rVV10": -0.94, "rev-vdW-DF2": -0.92, "RPBE-D3": -0.91}, {"member": "SiMe3(NC4H8)", "note": "0.8 per nm²; no bond to the surface; the search also met a lower product of a reaction, at -2.46 eV in r²SCAN+rVV10; that product may have a partly filled band, so its energy may depend more than usual on the coverage; its class is unchecked against measurements; its own record has a doubt", "r²SCAN+rVV10": -0.92, "rev-vdW-DF2": -0.9, "RPBE-D3": -0.87, "HSE06-D3": -0.62}, {"member": "SiMe3(NHSiMe3)", "note": "0.8 per nm²; no bond to the surface; its class is unchecked against measurements; its own record has a doubt", "r²SCAN+rVV10": -0.54, "rev-vdW-DF2": -0.49, "RPBE-D3": -0.55, "HSE06-D3": -0.56}], "agreement": {"margin": 0.05, "all methods": {"on_each_member's_sign": {"agree": 7, "disagree": 0}, "on_each_pair's_order": {"agree": 14, "disagree": 1, "too_close_to_tell": 6}}, "rev-vdW-DF2 against r²SCAN+rVV10": {"on_each_member's_sign": {"agree": 7, "disagree": 0}, "on_each_pair's_order": {"agree": 17, "disagree": 0, "too_close_to_tell": 4}, "mean_difference": 0.0457, "mean_absolute_difference_as_percent_of_the_mean_size": 7.5, "mean_absolute_difference_in_changes_between_members_as_percent_of_their_mean_size": 13.0}, "RPBE-D3 against r²SCAN+rVV10": {"on_each_member's_sign": {"agree": 7, "disagree": 0}, "on_each_pair's_order": {"agree": 17, "disagree": 0, "too_close_to_tell": 4}, "mean_difference": 0.0271, "mean_absolute_difference_as_percent_of_the_mean_size": 4.9, "mean_absolute_difference_in_changes_between_members_as_percent_of_their_mean_size": 6.8}, "HSE06-D3 against r²SCAN+rVV10": {"on_each_member's_sign": {"agree": 6, "disagree": 0}, "on_each_pair's_order": {"agree": 9, "disagree": 1, "too_close_to_tell": 5}, "mean_difference": 0.0667, "mean_absolute_difference_as_percent_of_the_mean_size": 23.0, "mean_absolute_difference_in_changes_between_members_as_percent_of_their_mean_size": 68.3}, "ωB97M-V against r²SCAN+rVV10": {"on_each_member's_sign": {"agree": 2, "disagree": 0}, "on_each_pair's_order": {"agree": 0, "disagree": 0, "too_close_to_tell": 1}, "mean_difference": -0.015, "mean_absolute_difference_as_percent_of_the_mean_size": 4.2, "mean_absolute_difference_in_changes_between_members_as_percent_of_their_mean_size": null}}}]}